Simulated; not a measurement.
{"property": "how strain changes a point defect's energies", "host": "bixbyite Y2O3", "formula": "Y2O3", "defect": "Ca on a site of Y paired with Hf on a site of Y", "symbol": "Ca_Y–Hf_Y", "method": "Plane-wave PAW DFT, in a supercell of 160 sites with one k-point away from Γ, Gaussian smearing of 0.01 eV and no symmetry, at 0 K and without vibrations, dispersion or spin–orbit coupling. Each charge starts from its own lowest site, structure and spin, which a search of many sites, rebonded shapes and random moves had found in r²SCAN and HSE06, without strain and with an older build. HSE06 relaxed the atoms to 0.005 eV/Å without strain, and to 0.01 at each strain of the series. DD-r²SCAN, r²SCAN and HSEsol each moved the atoms again, without strain. Each method has its own lattice and elastic constants, and its cutoff's middle is 510 eV in HSE06, 570 eV in DD-r²SCAN, 570 eV in r²SCAN and 570 eV in HSEsol. DD-r²SCAN is a dielectric-dependent global hybrid on r²SCAN, whose 26.7% of exact exchange is the inverse of r²SCAN's optical permittivity. Each relaxed cell was searched for lower electronic states, with an open shell's net spin held. A strained one starts from the unstrained structure and magnetic order, so another form may come lower under strain. Dipoles come from the stress less the perfect supercell's, averaged over the defect's own symmetry. Charged formation energies have Kumagai and Oba's correction, with r²SCAN's static permittivity and its slope in the strain. Their dipoles take the band edge's own slope, in place of the program's estimated offset.", "known_error": "Against measurements, and as a share of their mean size, HSE06 missed the volumes of 12 dopants in Si, Ge, GaAs and diamond by 20% on average, the pressure shifts of 16 levels in Si, Ge, GaAs and InP by 19%, and the traceless dipoles of 6 defects in Si and diamond by 26%, with every clear sign right. Most of those levels' shifts are largely the band's own. No other host was checked, and so no oxide or nitride.", "definitions": "Strain and stress are positive in tension. The conventional cell's a lies along x and its b in the plane of x and y, and tensors are listed as xx, yy, zz, yz, xz and xy. The elastic dipole is minus the formation energy's slope in the strain, with the atoms' chemical potentials fixed. The relaxation volume is that energy's slope in the pressure, where 1 Å³ is 6.24 meV/GPa. It's the crystal's change of volume at a fixed number of sites. An atom's listed neighbours are only its nearest, and may leave out bonds that are over about a tenth longer. A charged defect's values depend on where its electrons go, and have the Fermi level tied to the valence band's top unless they name the conduction band. Where a strain splits either edge, dipoles and slopes take its mean, while the series takes the highest valence state and the lowest conduction one. Under biaxial strain the crystal is a film on the named plane with a free face, and under uniaxial stress a bar along the named direction with free sides, both by linear elasticity. Slopes are for the printed orientation under each equivalent plane or direction. The series takes at each sign the one that lowers the energy most, as if the defect could turn. Each charge is oriented and turned by itself, so the difference of two charges' printed slopes needn't be a level's. The values hold only for the printed form and its copies under the host's symmetry. Any form on an unlike site or along an unlike bond wasn't strained, though it can lie close in energy and have slopes of the other sign.", "notes": ["All the methods share a supercell and k-point that needn't have the host's symmetry. Where an unpaired electron has nearly equal orbitals to choose from, that can pick one or turn the dipole.", "r²SCAN has no value for the charge +1, since its spin was shared out differently.", "In HSE06 the charge -1 has a carrier that is only weakly bound, and spreads over many atoms. Its dipole's shape and axis may follow the supercell and its k-point, so those, its slopes and its series away from pure pressure are unreliable in every method."], "host_crystal": {"space_group": "Ia-3", "a_b_c_Å": {"HSE06": [10.587, 10.587, 10.587], "DD-r²SCAN": [10.566, 10.566, 10.566], "r²SCAN": [10.609, 10.609, 10.609], "HSEsol": [10.511, 10.511, 10.511]}, "volume_per_atom_Å3": {"HSE06": 14.83, "DD-r²SCAN": 14.75, "r²SCAN": 14.93, "HSEsol": 14.52}, "bulk_modulus_GPa": {"HSE06": 149, "DD-r²SCAN": 156, "r²SCAN": 149, "HSEsol": 157}, "elastic_constants_in_HSE06_GPa": {"C11": 226, "C12": 110, "C44": 76}, "band_gap_eV": {"HSE06": 5.69, "DD-r²SCAN": 6.87, "r²SCAN": 4.67, "HSEsol": 5.64}, "gap_under_pressure_meV_per_GPa": {"HSE06": 28.9, "DD-r²SCAN": 29.2, "r²SCAN": 27.2, "HSEsol": 27.0}, "dipole_to_add_per_unit_charge_for_the_conduction_band_in_HSE06_eV": [4.3, 4.3, 4.3, 0.0, 0.0, 0.0]}, "states": [{"charge": 1, "net_spin_μB": 1, "structure_in_HSE06": {"point_group_within_0.04_Å": "1", "in_words": "One Ca has 6 O at 2.33 to 2.49 Å, and lies on a site of Y, which in the perfect crystal has 6 neighbours at a mean 2.28 Å. One Hf has 6 O at 2.06 to 2.21 Å, and lies on a site of Y, which in the perfect crystal has 6 neighbours at a mean 2.28 Å. The largest moments, in μB, are 0.74 on O.", "nearest_atoms_Å": ["Hf 0.04 -1.10 -1.32", "Ca -0.04 1.10 1.32", "O -1.30 -0.48 0.11", "O 0.98 -2.67 -0.26", "O -0.92 -2.65 -2.40", "O 1.34 -0.41 -2.85", "O 1.45 0.03 -0.15", "O -1.35 0.09 -2.54", "O 1.14 -0.21 2.85", "O -1.06 2.55 -0.19", "O -1.48 2.28 2.75", "O 1.38 2.84 2.39"]}, "Bader_charges_and_volumes_in_HSE06": "Ca +1.60 e and 12.1 Å³; Hf +2.72 e and 10.6 Å³; the perfect host's O -1.49 e and 16.2 Å³; the perfect host's Y +2.23 e and 12.8 Å³", "elastic_dipole_eV": {"HSE06": [-3.9, -3.6, -4.8, 0.4, -2.1, 0.0], "DD-r²SCAN": [-4.4, -4.1, -5.2, 0.2, -2.3, 0.2], "HSEsol": [-4.5, -3.9, -5.1, 0.4, -2.0, 0.1]}, "relaxation_volume_Å3": {"HSE06": -4.4, "DD-r²SCAN": -4.7, "HSEsol": -4.6}, "relaxation_volume_with_the_Fermi_level_at_the_conduction_band_Å3": {"HSE06": 0.2, "DD-r²SCAN": 0.0, "HSEsol": -0.3}, "slopes_of_the_formation_energy": {"meV_per_%_of_biaxial_strain": {"(0 0 1)": {"HSE06": 27, "DD-r²SCAN": 33, "HSEsol": 31}, "(0 1 0)": {"HSE06": 52, "DD-r²SCAN": 55, "HSEsol": 57}, "(1 0 0)": {"HSE06": 46, "DD-r²SCAN": 50, "HSEsol": 45}}, "meV_per_%_of_strain_under_uniaxial_stress": {"[1 1 0], [1 -1 0]": {"HSE06": 11, "DD-r²SCAN": 13, "HSEsol": 13}, "[1 0 -1]": {"HSE06": -4, "DD-r²SCAN": -5, "HSEsol": -1}, "[1 0 1]": {"HSE06": 46, "DD-r²SCAN": 49, "HSEsol": 47}, "[0 1 -1]": {"HSE06": 23, "DD-r²SCAN": 23, "HSEsol": 23}, "[0 1 1]": {"HSE06": 14, "DD-r²SCAN": 18, "HSEsol": 13}}}}, {"charge": 0, "net_spin_μB": 0, "structure_in_HSE06": {"point_group_within_0.1_Å": "1", "in_words": "One Ca has 6 O at 2.35 to 2.46 Å, and lies on a site of Y, which in the perfect crystal has 6 neighbours at a mean 2.28 Å. One Hf has 6 O at 2.05 to 2.21 Å, and lies on a site of Y, which in the perfect crystal has 6 neighbours at a mean 2.28 Å.", "nearest_atoms_Å": ["Hf 0.01 -1.14 -1.32", "Ca -0.01 1.14 1.32", "O -1.34 -0.53 0.10", "O 0.94 -2.71 -0.27", "O -0.95 -2.69 -2.41", "O 1.31 -0.45 -2.86", "O 1.42 -0.02 -0.17", "O -1.39 0.05 -2.56", "O 1.10 -0.28 2.83", "O -1.10 2.53 -0.23", "O -1.54 2.23 2.73", "O 1.41 2.67 2.41"]}, "Bader_charges_and_volumes_in_HSE06": "Ca +1.60 e and 12.1 Å³; Hf +2.72 e and 10.6 Å³", "elastic_dipole_eV": {"HSE06": [-5.6, -5.4, -4.9, 0.1, -1.6, 0.3], "DD-r²SCAN": [-6.2, -6.1, -5.5, 0.0, -1.7, 0.4], "r²SCAN": [-6.1, -6.0, -5.5, 0.0, -1.6, 0.3], "HSEsol": [-5.9, -5.7, -5.2, 0.0, -1.6, 0.4]}, "relaxation_volume_Å3": {"HSE06": -5.7, "DD-r²SCAN": -6.1, "r²SCAN": -6.3, "HSEsol": -5.7}, "slopes_of_the_formation_energy": {"meV_per_%_of_biaxial_strain": {"(0 0 1)": {"HSE06": 62, "DD-r²SCAN": 68, "r²SCAN": 67, "HSEsol": 63}, "(0 1 0)": {"HSE06": 52, "DD-r²SCAN": 56, "r²SCAN": 55, "HSEsol": 53}, "(1 0 0)": {"HSE06": 49, "DD-r²SCAN": 54, "r²SCAN": 53, "HSEsol": 50}}, "meV_per_%_of_strain_under_uniaxial_stress": {"[1 1 0]": {"HSE06": 21, "DD-r²SCAN": 23, "r²SCAN": 23, "HSEsol": 21}, "[1 -1 0]": {"HSE06": 28, "DD-r²SCAN": 32, "r²SCAN": 31, "HSEsol": 30}, "[1 0 -1]": {"HSE06": 2, "DD-r²SCAN": 3, "r²SCAN": 4, "HSEsol": 2}, "[1 0 1]": {"HSE06": 39, "DD-r²SCAN": 43, "r²SCAN": 41, "HSEsol": 41}, "[0 1 -1]": {"HSE06": 20, "DD-r²SCAN": 21, "r²SCAN": 21, "HSEsol": 20}, "[0 1 1]": {"HSE06": 19, "DD-r²SCAN": 22, "r²SCAN": 21, "HSEsol": 20}}}}, {"charge": -1, "net_spin_μB": 1, "structure_in_HSE06": {"point_group_within_0.04_Å": "1", "in_words": "One Ca has 6 O at 2.35 to 2.45 Å, and lies on a site of Y, which in the perfect crystal has 6 neighbours at a mean 2.28 Å. One Hf has 6 O at 2.06 to 2.20 Å, and lies on a site of Y, which in the perfect crystal has 6 neighbours at a mean 2.28 Å.", "nearest_atoms_Å": ["Ca 1.32 0.01 1.15", "Hf -1.32 -0.01 -1.14", "O 0.10 1.34 -0.51", "O -2.79 -1.32 -0.48", "O -0.26 -0.95 -2.71", "O -2.40 0.96 -2.70", "O -0.15 -1.42 0.00", "O -2.57 1.37 0.04", "O 2.72 1.54 2.24", "O 2.83 -1.10 -0.27", "O -0.23 1.10 2.54", "O 2.41 -1.42 2.67"]}, "Bader_charges_and_volumes_in_HSE06": "Ca +1.59 e and 12.0 Å³; Hf +2.72 e and 10.6 Å³", "elastic_dipole_eV": {"HSE06": [-2.0, -2.5, -2.3, -1.0, -0.8, 1.1], "DD-r²SCAN": [-2.5, -3.0, -2.9, -1.2, -0.8, 1.3], "r²SCAN": [-2.6, -3.1, -3.0, -1.1, -0.8, 1.1], "HSEsol": [-2.4, -2.9, -2.7, -1.1, -0.8, 1.2]}, "relaxation_volume_Å3": {"HSE06": -2.4, "DD-r²SCAN": -2.8, "r²SCAN": -3.1, "HSEsol": -2.7}, "relaxation_volume_with_the_Fermi_level_at_the_conduction_band_Å3": {"HSE06": -7.0, "DD-r²SCAN": -7.5, "r²SCAN": -7.4, "HSEsol": -7.0}, "slopes_of_the_formation_energy": {"meV_per_%_of_biaxial_strain": {"(0 0 1)": {"HSE06": 22, "DD-r²SCAN": 26, "r²SCAN": 27, "HSEsol": 25}, "(0 1 0)": {"HSE06": 19, "DD-r²SCAN": 24, "r²SCAN": 24, "HSEsol": 22}, "(1 0 0)": {"HSE06": 28, "DD-r²SCAN": 34, "r²SCAN": 35, "HSEsol": 32}}, "meV_per_%_of_strain_under_uniaxial_stress": {"[1 1 0]": {"HSE06": -5, "DD-r²SCAN": -5, "r²SCAN": -3, "HSEsol": -4}, "[1 -1 0]": {"HSE06": 22, "DD-r²SCAN": 26, "r²SCAN": 24, "HSEsol": 24}, "[1 0 -1], [0 1 -1]": {"HSE06": -1, "DD-r²SCAN": 0, "r²SCAN": 0, "HSEsol": -1}, "[1 0 1]": {"HSE06": 17, "DD-r²SCAN": 20, "r²SCAN": 20, "HSEsol": 18}, "[0 1 1]": {"HSE06": 24, "DD-r²SCAN": 27, "r²SCAN": 27, "HSEsol": 26}}}}], "levels": [{"transition": "(+1/0)", "above_the_valence_band_eV": {"HSE06": 0.4, "DD-r²SCAN": 1.13, "HSEsol": 0.34}, "growth_of_its_distance_from_the_valence_band_meV_per_GPa": {"HSE06": -8, "DD-r²SCAN": -9, "HSEsol": -7}, "growth_of_its_distance_from_the_conduction_band_meV_per_GPa": {"HSE06": 37, "DD-r²SCAN": 38, "HSEsol": 34}}, {"transition": "(0/-1)", "above_the_valence_band_eV": {"HSE06": 5.42, "DD-r²SCAN": 6.17, "r²SCAN": 4.61, "HSEsol": 5.46}, "growth_of_its_distance_from_the_valence_band_meV_per_GPa": {"HSE06": 20, "DD-r²SCAN": 20, "r²SCAN": 20, "HSEsol": 19}, "growth_of_its_distance_from_the_conduction_band_meV_per_GPa": {"HSE06": 8, "DD-r²SCAN": 9, "r²SCAN": 7, "HSEsol": 8}}], "agreement_of_the_methods": "Each of the defect's volumes and slopes has 3 to 4 methods. Of the 29 that aren't close to zero, they agree on every sign, and their range is a median 10% of the largest size. They agree on the order of the charges' volumes.", "series_in_HSE06": {"hydrostatic_pressure": {"volume_change_%": [-1.5, 0.0, 1.5], "pressure_GPa": [2.31, 0.0, -2.16], "band_gap_eV": [5.75, 5.685, 5.621], "charge_+1": {"change_in_formation_energy_meV": [-64, 0, 59], "the_same_at_the_conduction_band_meV": [0, 0, -5], "mean_distance_from_Ca_to_its_6_nearest_O_Å": [2.353, 2.369, 2.385], "mean_distance_from_Hf_to_its_6_nearest_O_Å": [2.119, 2.127, 2.134]}, "charge_0": {"change_in_formation_energy_meV": [-82, 0, 77], "mean_distance_from_Ca_to_its_6_nearest_O_Å": [2.356, 2.372, 2.387], "mean_distance_from_Hf_to_its_6_nearest_O_Å": [2.119, 2.127, 2.135]}, "charge_-1": {"change_in_formation_energy_meV": [-37, 0, 32], "mean_distance_from_Ca_to_its_6_nearest_O_Å": [2.351, 2.366, 2.382], "mean_distance_from_Hf_to_its_6_nearest_O_Å": [2.116, 2.123, 2.131]}, "(+1/0)_above_the_valence_band_eV": [0.383, 0.4, 0.419], "(0/-1)_above_the_valence_band_eV": [5.463, 5.419, 5.374]}, "biaxial_strain_on_(0 0 1)_unless_another_is_named": {"strain_%": [-2.0, -1.0, 0.0, 1.0, 2.0], "stress_GPa": [-4.82, -2.34, 0.0, 2.22, 4.31], "volume_change_per_unit_strain": 1.02, "band_gap_eV": [5.732, 5.714, 5.685, 5.617, 5.537], "rise_of_the_valence_top_beyond_its_mean_slope_meV": [33, 13, 0, 23, 56], "charge_+1": {"plane": ["(0 1 0)", "(0 1 0)", null, "(0 0 1)", "(0 0 1)"], "change_in_formation_energy_meV": [-105, -45, 0, 38, 58], "the_same_at_the_conduction_band_meV": [-58, -17, 0, -30, -91], "mean_distance_from_Ca_to_its_6_nearest_O_Å": [2.343, 2.356, 2.369, 2.382, 2.404], "mean_distance_from_Hf_to_its_6_nearest_O_Å": [2.116, 2.121, 2.127, 2.132, 2.138]}, "charge_0": {"plane": ["(0 0 1)", "(0 0 1)", null, "(1 0 0)", "(1 0 0)"], "change_in_formation_energy_meV": [-133, -64, 0, 46, 89], "mean_distance_from_Ca_to_its_6_nearest_O_Å": [2.354, 2.363, 2.372, 2.384, 2.397], "mean_distance_from_Hf_to_its_6_nearest_O_Å": [2.116, 2.121, 2.127, 2.132, 2.137]}, "charge_-1": {"plane": ["(1 0 0)", "(1 0 0)", null, "(0 1 0)", "(0 1 0)"], "change_in_formation_energy_meV": [-92, -42, 0, -3, -15], "mean_distance_from_Ca_to_its_6_nearest_O_Å": [2.349, 2.358, 2.366, 2.379, 2.392], "mean_distance_from_Hf_to_its_6_nearest_O_Å": [2.113, 2.118, 2.123, 2.128, 2.133]}, "(+1/0)_above_the_valence_band_eV": [0.373, 0.382, 0.4, 0.409, 0.431], "(0/-1)_above_the_valence_band_eV": [5.459, 5.44, 5.419, 5.369, 5.315]}, "uniaxial_stress_along_[1 1 0]_unless_another_is_named": {"strain_%": [-1.0, 0.0, 1.0], "stress_GPa": [-1.86, 0.0, 1.8], "volume_change_per_unit_strain": 0.41, "band_gap_eV": [5.696, 5.685, 5.658], "rise_of_the_valence_top_beyond_its_mean_slope_meV": [5, 0, 8], "charge_+1": {"direction": ["[1 0 1]", null, "[1 0 -1]"], "change_in_formation_energy_meV": [-42, 0, 3], "the_same_at_the_conduction_band_meV": [-31, 0, -25], "mean_distance_from_Ca_to_its_6_nearest_O_Å": [2.365, 2.369, 2.374], "mean_distance_from_Hf_to_its_6_nearest_O_Å": [2.124, 2.127, 2.128]}, "charge_0": {"direction": ["[1 0 1]", null, "[1 0 -1]"], "change_in_formation_energy_meV": [-41, 0, 1], "mean_distance_from_Ca_to_its_6_nearest_O_Å": [2.367, 2.372, 2.376], "mean_distance_from_Hf_to_its_6_nearest_O_Å": [2.124, 2.127, 2.129]}, "charge_-1": {"direction": ["[0 1 1]", null, "[1 1 0]"], "change_in_formation_energy_meV": [-31, 0, -14], "mean_distance_from_Ca_to_its_6_nearest_O_Å": [2.363, 2.366, 2.371], "mean_distance_from_Hf_to_its_6_nearest_O_Å": [2.121, 2.123, 2.125]}, "(+1/0)_above_the_valence_band_eV": [0.402, 0.4, 0.399], "(0/-1)_above_the_valence_band_eV": [5.428, 5.419, 5.403]}}, "run_times": ["HSE06 relaxation and search for lower states of the perfect supercell, in the DFT code (160 atoms): 39 s on one H200.", "HSE06 relaxation and search for lower states, in the DFT code, 3 runs (160 atoms): 42 to 56 s each on one H100.", "HSE06 relaxations and searches for lower states under strain of the perfect supercell, in the DFT code, 6 runs (160 atoms): 62 to 134 s each on one H200.", "HSE06 relaxations and searches for lower states under strain of the perfect supercell, in the DFT code, 2 runs (160 atoms): 72 to 123 s each on one H100.", "HSE06 relaxations and searches for lower states under strain, in the DFT code, 3 runs (160 atoms): 247 to 386 s each on one H100.", "DD-r²SCAN relaxation and search for lower states of the perfect supercell, in the DFT code (160 atoms): 51 s on one H200.", "DD-r²SCAN relaxation and search for lower states, in the DFT code, 3 runs (160 atoms): 61 to 79 s each on one H100.", "r²SCAN relaxation and search for lower states of the perfect supercell, in the DFT code (160 atoms): 117 s on 16 vCPUs (AMD EPYC).", "r²SCAN relaxation and search for lower states, in the DFT code, 3 runs (160 atoms): 254 to 567 s each on 16 vCPUs (AMD EPYC 9755, Intel Xeon 6975P-C).", "HSEsol relaxation and search for lower states of the perfect supercell, in the DFT code (160 atoms): 76 s on one H100.", "HSEsol relaxation and search for lower states, in the DFT code, 3 runs (160 atoms): 63 to 76 s each on one H100."]}